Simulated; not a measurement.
{"series": "Wet etching by HF₂⁻ with NH₄⁺, with 3 further water molecules: Si–OH, with OH or F on the centre", "what_changes": "the number of F groups on the centre", "about": "These values are gathered from the members' own records, and the series may have further members that aren't given here. A pair of members is compared in the methods that have both. The methods disagree on it if two put it in opposite orders, each by more than any stated margin, and it's otherwise too close to tell if one is within that margin. Signs are counted likewise. A percentage is null where the mean size is within the margin. Agreement between methods doesn't show that they're right.", "quantities": [{"quantity": "the free-energy barrier at 25 °C, in kJ/mol, as the largest rise from the separate reactants, their complex or an intermediate", "methods_and_checks": ["Each cluster is a free molecule, whose name gives the bond that breaks after a dash, or as atoms 1 and 2 of its SMILES, and one step's rate isn't a film's etch rate. The functionals' values are def2-TZVPD single points by PySCF 2.15.1, in SMD water unless another continuum is named, on B3LYP-D4's structures, which a learned potential proposed, and with B3LYP-D4's vibrations. Any CCSD(T) is Psi4 1.11's DLPNO, with MP2's correction to the basis limit and ωB97M-V's solvation. The separate reactants are the cluster alone, and the etchant with its waters, each at 1 mol/L but for water, which is pure. Every method's barrier is along the path whose top is the lowest found by ωB97M-V, though it may start from a minimum beside that path, and every method's highest free energy is on that same path, which needn't be the lowest by the other methods. These calculations missed their check against measurements. ωB97M-V's barriers are 13 kJ/mol (17%) off on average for molecules in water, and order 49 of 53 clearly different pairs rightly, but its differences are about as far off as the measured ones are large. Against films' etch rates it's 27 kJ/mol (30%) off for Si, Ge and their compounds, and 44 (54%) too low for metals' oxides. It orders only 24 of 35 clear pairs of films rightly, and wrongly makes nitride faster than silica in dilute HF, and Ge slower than Si in H₂O₂.", "The etchant's parts start together, and the cost of bringing them together from a dilute bath is left out."], "members": [{"member": "Si(OH)₃–OH", "note": "Associative. Its zero leaves out the coming together of HF₂⁻ and NH₄⁺ from a dilute bath, whose free energy is +11 kJ/mol by ωB97M-V at 1 mol/L, from three waters round each.", "ωB97M-V": 48.4, "PBE0-D3(BJ)": 46.8, "r²SCAN-D4": 40.8, "LC-ωPBE-D3(BJ)": 50.5, "CCSD(T)": 55.9, "ωB97M-V in C-PCM": 48.8}, {"member": "Si(OH)₂F–OH", "note": "Associative. Its zero leaves out the coming together of HF₂⁻ and NH₄⁺ from a dilute bath, whose free energy is +11 kJ/mol by ωB97M-V at 1 mol/L, from three waters round each.", "ωB97M-V": 29.4, "PBE0-D3(BJ)": 35.5, "r²SCAN-D4": 30.3, "LC-ωPBE-D3(BJ)": 35.1, "CCSD(T)": 34.8, "ωB97M-V in C-PCM": 30.2}, {"member": "Si(OH)F₂–OH", "note": "Associative. Its zero leaves out the coming together of HF₂⁻ and NH₄⁺ from a dilute bath, whose free energy is +11 kJ/mol by ωB97M-V at 1 mol/L, from three waters round each.", "ωB97M-V": 33.3, "PBE0-D3(BJ)": 37.0, "r²SCAN-D4": 35.5, "LC-ωPBE-D3(BJ)": 41.2, "CCSD(T)": 30.3, "ωB97M-V in C-PCM": 32.7}], "agreement": {"margin": 4.0, "all methods": {"on_each_member's_sign": {"agree": 3, "disagree": 0}, "on_each_pair's_order": {"agree": 2, "disagree": 1}}, "PBE0-D3(BJ) against ωB97M-V": {"on_each_member's_sign": {"agree": 3, "disagree": 0}, "on_each_pair's_order": {"agree": 2, "disagree": 0, "too_close_to_tell": 1}, "mean_difference": 2.73, "mean_absolute_difference_as_percent_of_the_mean_size": 10.3, "mean_absolute_difference_in_changes_between_members_as_percent_of_their_mean_size": 40.5}, "r²SCAN-D4 against ωB97M-V": {"on_each_member's_sign": {"agree": 3, "disagree": 0}, "on_each_pair's_order": {"agree": 2, "disagree": 0, "too_close_to_tell": 1}, "mean_difference": -1.5, "mean_absolute_difference_as_percent_of_the_mean_size": 9.6, "mean_absolute_difference_in_changes_between_members_as_percent_of_their_mean_size": 51.6}, "LC-ωPBE-D3(BJ) against ωB97M-V": {"on_each_member's_sign": {"agree": 3, "disagree": 0}, "on_each_pair's_order": {"agree": 2, "disagree": 0, "too_close_to_tell": 1}, "mean_difference": 5.23, "mean_absolute_difference_as_percent_of_the_mean_size": 14.1, "mean_absolute_difference_in_changes_between_members_as_percent_of_their_mean_size": 30.5}, "CCSD(T) against ωB97M-V": {"on_each_member's_sign": {"agree": 3, "disagree": 0}, "on_each_pair's_order": {"agree": 2, "disagree": 0, "too_close_to_tell": 1}, "mean_difference": 3.3, "mean_absolute_difference_as_percent_of_the_mean_size": 14.3, "mean_absolute_difference_in_changes_between_members_as_percent_of_their_mean_size": 55.3}, "ωB97M-V in C-PCM against ωB97M-V": {"on_each_member's_sign": {"agree": 3, "disagree": 0}, "on_each_pair's_order": {"agree": 2, "disagree": 0, "too_close_to_tell": 1}, "mean_difference": 0.2, "mean_absolute_difference_as_percent_of_the_mean_size": 1.6, "mean_absolute_difference_in_changes_between_members_as_percent_of_their_mean_size": 7.4}}}, {"quantity": "the path's highest free energy above the separate reactants at 25 °C, in kJ/mol", "methods_and_checks": ["Each cluster is a free molecule, whose name gives the bond that breaks after a dash, or as atoms 1 and 2 of its SMILES, and one step's rate isn't a film's etch rate. The functionals' values are def2-TZVPD single points by PySCF 2.15.1, in SMD water unless another continuum is named, on B3LYP-D4's structures, which a learned potential proposed, and with B3LYP-D4's vibrations. Any CCSD(T) is Psi4 1.11's DLPNO, with MP2's correction to the basis limit and ωB97M-V's solvation. The separate reactants are the cluster alone, and the etchant with its waters, each at 1 mol/L but for water, which is pure. Every method's barrier is along the path whose top is the lowest found by ωB97M-V, though it may start from a minimum beside that path, and every method's highest free energy is on that same path, which needn't be the lowest by the other methods. These calculations missed their check against measurements. ωB97M-V's barriers are 13 kJ/mol (17%) off on average for molecules in water, and order 49 of 53 clearly different pairs rightly, but its differences are about as far off as the measured ones are large. Against films' etch rates it's 27 kJ/mol (30%) off for Si, Ge and their compounds, and 44 (54%) too low for metals' oxides. It orders only 24 of 35 clear pairs of films rightly, and wrongly makes nitride faster than silica in dilute HF, and Ge slower than Si in H₂O₂.", "The etchant's parts start together, and the cost of bringing them together from a dilute bath is left out."], "members": [{"member": "Si(OH)₃–OH", "ωB97M-V": 48.4, "PBE0-D3(BJ)": 46.8, "r²SCAN-D4": 40.8, "LC-ωPBE-D3(BJ)": 50.5, "CCSD(T)": 55.9, "ωB97M-V in C-PCM": 48.8}, {"member": "Si(OH)₂F–OH", "ωB97M-V": 29.4, "PBE0-D3(BJ)": 32.7, "r²SCAN-D4": 24.7, "LC-ωPBE-D3(BJ)": 35.1, "CCSD(T)": 34.8, "ωB97M-V in C-PCM": 30.2}, {"member": "Si(OH)F₂–OH", "ωB97M-V": 26.7, "PBE0-D3(BJ)": 31.7, "r²SCAN-D4": 22.8, "LC-ωPBE-D3(BJ)": 34.6, "CCSD(T)": 30.3, "ωB97M-V in C-PCM": 28.6}], "agreement": {"margin": 4.0, "all methods": {"on_each_member's_sign": {"agree": 3, "disagree": 0}, "on_each_pair's_order": {"agree": 2, "disagree": 0, "too_close_to_tell": 1}}, "PBE0-D3(BJ) against ωB97M-V": {"on_each_member's_sign": {"agree": 3, "disagree": 0}, "on_each_pair's_order": {"agree": 2, "disagree": 0, "too_close_to_tell": 1}, "mean_difference": 2.23, "mean_absolute_difference_as_percent_of_the_mean_size": 9.5, "mean_absolute_difference_in_changes_between_members_as_percent_of_their_mean_size": 30.4}, "r²SCAN-D4 against ωB97M-V": {"on_each_member's_sign": {"agree": 3, "disagree": 0}, "on_each_pair's_order": {"agree": 2, "disagree": 0, "too_close_to_tell": 1}, "mean_difference": -5.4, "mean_absolute_difference_as_percent_of_the_mean_size": 15.5, "mean_absolute_difference_in_changes_between_members_as_percent_of_their_mean_size": 17.1}, "LC-ωPBE-D3(BJ) against ωB97M-V": {"on_each_member's_sign": {"agree": 3, "disagree": 0}, "on_each_pair's_order": {"agree": 2, "disagree": 0, "too_close_to_tell": 1}, "mean_difference": 5.23, "mean_absolute_difference_as_percent_of_the_mean_size": 15.0, "mean_absolute_difference_in_changes_between_members_as_percent_of_their_mean_size": 26.7}, "CCSD(T) against ωB97M-V": {"on_each_member's_sign": {"agree": 3, "disagree": 0}, "on_each_pair's_order": {"agree": 2, "disagree": 0, "too_close_to_tell": 1}, "mean_difference": 5.5, "mean_absolute_difference_as_percent_of_the_mean_size": 15.8, "mean_absolute_difference_in_changes_between_members_as_percent_of_their_mean_size": 18.0}, "ωB97M-V in C-PCM against ωB97M-V": {"on_each_member's_sign": {"agree": 3, "disagree": 0}, "on_each_pair's_order": {"agree": 2, "disagree": 0, "too_close_to_tell": 1}, "mean_difference": 1.03, "mean_absolute_difference_as_percent_of_the_mean_size": 3.0, "mean_absolute_difference_in_changes_between_members_as_percent_of_their_mean_size": 6.9}}}]}